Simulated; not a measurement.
{"series": "Adsorption of the chlorosilanes on Ge(111), with one H on each top Ge atom", "what_changes": "the number of Cl", "about": "These values are gathered from the members' own records, and the series may have further members that aren't given here. A pair of members is compared in the methods that have both. The methods disagree on it if two put it in opposite orders, each by more than any stated margin, and it's otherwise too close to tell if one is within that margin. Signs are counted likewise. A percentage is null where the mean size is within the margin. Agreement between methods doesn't show that they're right.", "quantities": [{"quantity": "adsorption energy, in eV", "methods_and_checks": ["Plane-wave PAW DFT, with one adsorbate in a periodic slab's cell. A learned potential proposed the poses, r²SCAN+rVV10 relaxed the best, and the other functionals took its lowest structure, which they relaxed again on metals and left as it was elsewhere, so another form may be lower in them. Each value is for the lowest structure found in which the adsorbate stays whole, counted from the clean slab and the free adsorbate, and is negative for binding. A member that reacted in every start, or in effect in its lowest structure, is missing. Reactions weren't searched for and no barrier was calculated, so a member with no remark on a lower product may be only metastable too. Members can also differ in their cell, as each one's coverage shows, and unlike surfaces in their slab's thickness and in how fully they're ended."], "members": [{"member": "SiH4", "note": "0.8 per nm²; no bond to the surface; its class is unchecked against measurements", "r²SCAN+rVV10": -0.13, "rev-vdW-DF2": -0.13, "RPBE-D3": -0.14, "HSE06-D3": -0.23, "ωB97M-V": -0.19}, {"member": "SiH2Cl2", "note": "0.8 per nm²; no bond to the surface; its class is unchecked against measurements", "r²SCAN+rVV10": -0.23, "rev-vdW-DF2": -0.23, "RPBE-D3": -0.25, "HSE06-D3": -0.36, "ωB97M-V": -0.29}, {"member": "SiCl4", "note": "0.8 per nm²; no bond to the surface; its class is unchecked against measurements", "r²SCAN+rVV10": -0.27, "rev-vdW-DF2": -0.26, "RPBE-D3": -0.29, "HSE06-D3": -0.43, "ωB97M-V": -0.34}], "agreement": {"margin": 0.05, "all methods": {"on_each_member's_sign": {"agree": 3, "disagree": 0}, "on_each_pair's_order": {"agree": 2, "disagree": 0, "too_close_to_tell": 1}}, "rev-vdW-DF2 against r²SCAN+rVV10": {"on_each_member's_sign": {"agree": 3, "disagree": 0}, "on_each_pair's_order": {"agree": 2, "disagree": 0, "too_close_to_tell": 1}, "mean_difference": 0.00333, "mean_absolute_difference_as_percent_of_the_mean_size": 1.6, "mean_absolute_difference_in_changes_between_members_as_percent_of_their_mean_size": 7.1}, "RPBE-D3 against r²SCAN+rVV10": {"on_each_member's_sign": {"agree": 3, "disagree": 0}, "on_each_pair's_order": {"agree": 2, "disagree": 0, "too_close_to_tell": 1}, "mean_difference": -0.0167, "mean_absolute_difference_as_percent_of_the_mean_size": 7.9, "mean_absolute_difference_in_changes_between_members_as_percent_of_their_mean_size": 7.1}, "HSE06-D3 against r²SCAN+rVV10": {"on_each_member's_sign": {"agree": 3, "disagree": 0}, "on_each_pair's_order": {"agree": 2, "disagree": 0, "too_close_to_tell": 1}, "mean_difference": -0.13, "mean_absolute_difference_as_percent_of_the_mean_size": 61.9, "mean_absolute_difference_in_changes_between_members_as_percent_of_their_mean_size": 42.9}, "ωB97M-V against r²SCAN+rVV10": {"on_each_member's_sign": {"agree": 3, "disagree": 0}, "on_each_pair's_order": {"agree": 2, "disagree": 0, "too_close_to_tell": 1}, "mean_difference": -0.0633, "mean_absolute_difference_as_percent_of_the_mean_size": 30.2, "mean_absolute_difference_in_changes_between_members_as_percent_of_their_mean_size": 7.1}}}]}